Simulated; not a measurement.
{"formula": "Y4SnBi2", "space_group": "I-42d", "property": "Bader charges", "method": {"name": "r²SCAN+rVV10, with Bader's analysis of the density", "program": "our DFT code", "known_error": "In our tests on over 100 crystals, our DFT code's and VASP's mean charges of an element differed by 0.01 e in the median, and by about 0.3 e at most, in perchlorates, where our DFT code's match a calculation with all the electrons."}, "notes": ["A Bader charge is not an oxidation state: in a salt it's usually smaller, and in an alloy it also counts how the atoms share the space.", "Our own script averages the atoms' charges, and gives any maximum of the density on a bond between two like atoms of a non-metal or metalloid to those atoms.", "Electrons between the atoms, as in an electride, count as an atom's unless the density has a maximum there.", "The values leave out spin–orbit coupling.", "The remaining notes are on the crystal's structure and ground state.", "r²SCAN+rVV10 can give a metal moments that are too large, or that the real one lacks, and can choose the wrong order."], "values": {"mean_charges_e": {"Y": 1.48, "Sn": -2.18, "Bi": -1.87}, "mean_basin_volumes_Å3": {"Y": 18.6, "Sn": 42.5, "Bi": 42.8}}, "structure": {"cell": {"a": 9.288, "c": 9.4}, "sites": [["Y", "16e", 0.0718, 0.1814, 0.2982], ["Sn", "4a", 0, 0, 0], ["Bi", "8d", 0.38, 0.25, 0.125]], "relaxed_in": "r²SCAN+rVV10", "starting_structure": "a guess, made by putting other elements into another crystal's structure, and relaxing or resizing it with learned potentials"}, "ground_state": {"method": "r²SCAN+rVV10", "program": "our DFT code", "energy_above_hull_meV_per_atom": 48, "magnetic_order": "ferromagnetic"}, "run_times": {"this_property": ["Our DFT code, r²SCAN+rVV10 single point with Bader charges (14 atoms, 6×6×6 k-mesh, spin-polarised): 1.9 min on 16 vCPUs (Intel Xeon)."]}}